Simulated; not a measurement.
{"series": "Thermal ALD from MoCl5 and SiH3N(CH3)2", "what_changes": "the film or its face", "about": "These values are gathered from the members' own records, and the series may have further members that aren't given here. A pair of members is compared in the methods that have both. The methods disagree on it if two put it in opposite orders, each by more than any stated margin, and it's otherwise too close to tell if one is within that margin. Signs are counted likewise. A percentage is null where the mean size is within the margin. Agreement between methods doesn't show that they're right.", "quantities": [{"quantity": "the width of the film's window of self-limited growth up to 400 °C, in K (25 for each temperature in it)", "methods_and_checks": ["Our own mean-field simulations of thermal ALD on one face of the film, every 25 °C from 50 to 650 °C, with rate constants from plane-wave DFT: rev-vdW-DF2's structures and vibrations, and each functional's single points. Doses are 10 Pa of the precursor for 2 s and 100 Pa of each co-reactant for 10 s. optB88-vdW is close kin to rev-vdW-DF2, and RPBE has no dispersion, which can give a molecule a false barrier to landing. The model has only the film's own surface and buries free carbon only where a quantity says so, so it can miss the decomposition that ends a real window. It assumes that by-products never return, so that an uphill cycle can run, that a dose of Si or B limits itself, and that just one layer of a compound film can react in a cycle, and mixes freely. It also assumes that H and a co-reactant's own species don't crowd the precursor's, though in DFT's layers they do. Many windows rest on that, so a note gives rev-vdW-DF2's value with shared crowding where it differs. Each cycle has its own list of steps, whose choice can change a carbon-bearing precursor's growth hundreds of times, and decide whether there is any. A full layer can jam, since a step's products need their whole size in it, which can give a false lack of growth. Growth can be very sensitive to those sizes: making one residue 7% smaller cut one cycle's a hundredfold, and giving fragments that differ only in H their own sizes, in place of one, moved some onsets by over 200 K, in several functionals alike. Growth counts as the film's where it's near its composition, the precursor doesn't go on depositing with its residues, and no one foreign solid stays favoured, with over one atom a nm² of its foreign elements on the face, through all the doses (in unlimited growth, the precursor's) of the last cycle, or of most of the last ones where they swing. One usually is after some dose, so a real film may be impure. Growth doesn't count as self-limited where a longer dose of the precursor, or of a co-reactant with Al or Zn, was found to raise the deposit steeply, to several layers. All four functionals put every checked deposition from a halide, a carbonyl or RuO4 too far uphill, by about half of its enthalpy's mean size, so a lack of growth, or etching, may be false even where they agree. This model missed our pass mark against published processes (70% of each outcome right, and temperatures within 50 K, better than guessing their median and 75% in order). So did an earlier version, whose cases guided its changes. It ran at its own doses, on flat faces, and is fitted to no case, but wasn't built blind to any. Growth counted, self-limited or not, at any temperature that the paper tried, unless one foreign solid stayed favoured. The figures are rev-vdW-DF2's. Its new cases are too few for a pass. Of 6 processes that grew the metal, it grew it in 3, but all of those are just old cases with one more dose. In 6 that grew an oxide or a nitride, it grew no metal, but nothing else either. For 7 precursors, its temperatures of decomposition were a mean 219 K from the published ones (42% of the absolute temperature; +162 K with its sign), or 120 K (23%; +40 K) if their carbon can become graphite, against 85 K for guessing their median. Many of the published ones are only upper bounds, and one is disputed. On the old cases, which are no test of the changes, it grew the metal in 19 of the 24 that did (RPBE in 4, and rev-vdW-DF2 in 2 if every adsorbate crowds every other), and wrongly in 3 of the 11 that didn't. It was off by 78 K (16%; +58 K) in 18 lowest reported temperatures of growth, against 47 K for guessing, and by 267 K (50%; +255 K) in 8 of decomposition, or 126 K (24%; +37 K) with graphite, against 86 K. Temperatures outside 50 to 650 °C count as those ends, and without graphite 9 of the 15 precursors didn't decompose below 650 °C. Most of the processes that grew the metal burn the ligands of Ru, Rh or Ir, and none confirms the model's growth from a chloride, or of a silicide or an aluminide. The model also missed our pass mark on published processes for Co, Cu, Ni, Pt, W and four nitrides, with no silicide or aluminide among them. They were listed beforehand, but the model was then changed after runs on closely related cycles, and a few weren't calculated. In rev-vdW-DF2 it grew the metal in 13 of 15 that did (7 if every adsorbate crowds every other, and 4 in RPBE), though two of those were only a Cu precursor's own decomposition. The count stayed at 13 until more of nitrogen's steps were added, which made it 14, but that came after these results had been seen, so the gain is no test. It grew the metal in just 2 of 12 more that had been set aside as poorer tests. It grew a conducting nitride in 2 of 10 that did, and only from 450 °C. Of 28 that gave an oxide, another nitride or nothing, it wrongly grew the conductor in 11 (4 with that crowding), and nothing in 14. With O₂ or O₃ as the only co-reactant, all 12 processes of Co, Cu, Ni and W really gave oxides, but it gave the metal in 7. It was off by a mean 122 K (23% of the absolute temperature; +89 K with its sign) in 11 lowest reported temperatures of growth, most of all on the nitrides, against 79 K for guessing their median. In 11 temperatures of decomposition, many only bounds and none on Cu or Ni, it was off by 264 K (51%; +264 K), or 135 K (26%; +84 K) with graphite, against 66 K. Those figures count as 650 °C the 2 that didn't grow below that, and the 7 that didn't decompose (1 with graphite)."], "members": [{"member": "Mo₃Si(110)", "note": "MoCl4 leaves as fast as its vapour pressure in the model allows at 75 °C in optB88-vdW. That rate is an upper bound, and the pressure can be several powers of ten off, so any etching, onset or end of growth there is unsure. Up to 400 °C the film is etched as MoCl4 in only some functionals (150 to 400 °C in RPBE), so that may be their error. In rev-vdW-DF2 at 50 to 400 °C a dose converts or removes nearly all of the main solid in the one layer within reach, so with a deeper reach it might go on.", "rev-vdW-DF2": 0.0, "r²SCAN+rVV10": 0.0, "optB88-vdW": 0.0, "RPBE": 0.0}, {"member": "Mo₅Si₃(110)", "note": "In rev-vdW-DF2 at 300 to 400 °C a dose converts or removes nearly all of the main solid in the one layer within reach, so with a deeper reach it might go on.", "rev-vdW-DF2": 0.0, "r²SCAN+rVV10": 0.0, "optB88-vdW": 0.0, "RPBE": 0.0}, {"member": "hexagonal MoSi₂(10-11)", "note": "MoCl4 leaves as fast as its vapour pressure in the model allows at 50 °C in optB88-vdW. That rate is an upper bound, and the pressure can be several powers of ten off, so any etching, onset or end of growth there is unsure. In rev-vdW-DF2 at 175 to 200 and 375 to 400 °C a dose converts or removes nearly all of the main solid in the one layer within reach, so with a deeper reach it might go on. Near or below the simulated amounts of Cl* and N*, DFT's layers rebuild the face or react, so their saturation is unsure, and a real face may go on reacting.", "rev-vdW-DF2": 0.0, "r²SCAN+rVV10": 0.0, "optB88-vdW": 0.0, "RPBE": 0.0}, {"member": "tetragonal MoSi₂(110)", "note": "With shared crowding, 25 K. MoCl4 leaves as fast as its vapour pressure in the model allows at 75 °C in optB88-vdW. That rate is an upper bound, and the pressure can be several powers of ten off, so any etching, onset or end of growth there is unsure. Up to 400 °C the film is etched as MoCl4 in only some functionals (375 to 400 °C in RPBE), so that may be their error. In rev-vdW-DF2 at 100 to 400 °C a dose converts or removes nearly all of the main solid in the one layer within reach, so with a deeper reach it might go on.", "rev-vdW-DF2": 0.0, "r²SCAN+rVV10": 0.0, "optB88-vdW": 0.0, "RPBE": 0.0}, {"member": "tetragonal MoSi₂(112)", "note": "At 225 °C in rev-vdW-DF2 the cycles don't settle, but swing, and their mean is given. Such swings need the model's uniform layer, and may not be real. In rev-vdW-DF2 at 200 to 400 °C a dose converts or removes nearly all of the main solid in the one layer within reach, so with a deeper reach it might go on. Near or below the simulated amounts of Cl* and Si*, DFT's layers rebuild the face or react, so their saturation is unsure, and a real face may go on reacting.", "rev-vdW-DF2": 0.0, "r²SCAN+rVV10": 0.0, "optB88-vdW": 0.0, "RPBE": 0.0}], "agreement": {"margin": 25.0, "all methods but RPBE": {"on_each_member's_sign": {"agree": 0, "disagree": 0, "too_close_to_tell": 5}, "on_each_pair's_order": {"agree": 0, "disagree": 0, "too_close_to_tell": 10}}, "all methods": {"on_each_member's_sign": {"agree": 0, "disagree": 0, "too_close_to_tell": 5}, "on_each_pair's_order": {"agree": 0, "disagree": 0, "too_close_to_tell": 10}}, "r²SCAN+rVV10 against rev-vdW-DF2": {"on_each_member's_sign": {"agree": 0, "disagree": 0, "too_close_to_tell": 5}, "on_each_pair's_order": {"agree": 0, "disagree": 0, "too_close_to_tell": 10}, "mean_difference": 0.0, "mean_absolute_difference_as_percent_of_the_mean_size": null, "mean_absolute_difference_in_changes_between_members_as_percent_of_their_mean_size": null}, "optB88-vdW against rev-vdW-DF2": {"on_each_member's_sign": {"agree": 0, "disagree": 0, "too_close_to_tell": 5}, "on_each_pair's_order": {"agree": 0, "disagree": 0, "too_close_to_tell": 10}, "mean_difference": 0.0, "mean_absolute_difference_as_percent_of_the_mean_size": null, "mean_absolute_difference_in_changes_between_members_as_percent_of_their_mean_size": null}, "RPBE against rev-vdW-DF2": {"on_each_member's_sign": {"agree": 0, "disagree": 0, "too_close_to_tell": 5}, "on_each_pair's_order": {"agree": 0, "disagree": 0, "too_close_to_tell": 10}, "mean_difference": 0.0, "mean_absolute_difference_as_percent_of_the_mean_size": null, "mean_absolute_difference_in_changes_between_members_as_percent_of_their_mean_size": null}}}]}